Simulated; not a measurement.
{"material": "amorphous As₄₂Ga₈Se₃₉.₅Te₁₀.₅", "family": "chalcogenide glasses", "design": {"Ge": 0, "As": 42, "Sb": 0, "Si": 0, "Ga": 8, "chalcogens": {"Se": 79, "Te": 21}}, "nominal_atomic_percent": {"As": 42, "Ga": 8, "Se": 39.5, "Te": 10.5}, "method": "One small cell of this glass, which a learned potential quenched from the melt. r²SCAN-D3 in the DFT code relaxed the atoms without spin, in a cell whose volume the potential had set, and HSE06 was run on the result. A gap lies between a cell's highest filled and lowest empty levels at Γ. The gap without tail states leaves about four orbitals per hundred atoms out of each band. The formation energy is from the elements' crystals, with no correction. The quench is many orders of magnitude faster than any real melt's, and the glass has no hydrogen or pores, so a deposited film may be denser or lighter. This composition may crystallise or unmix when it is really melted. In tests r²SCAN-D3 lowered the potential's resting cells by 20 to 75 meV/atom, so the potential's structures are approximate.", "check_against_measurements": "None of these values has been checked against measurements.", "atoms_in_the_cell": {"As": 34, "Ga": 6, "Se": 32, "Te": 9}, "shows_crystalline_order": false, "formation_energy_ev_per_atom": -0.078, "r2scan_gap_ev": 0.184, "r2scan_gap_without_tail_states_ev": 1.371, "hse06_gap_ev": 0.364, "hse06_gap_without_tail_states_ev": 1.798, "relaxation": {"converged": true, "steps": 15, "energy_change_ev": -1.517, "largest_force_left_ev_per_angstrom": 0.052}, "structure_from_the_learned_potential": {"cubic_cell_side_angstrom": 13.394, "positions_angstrom": {"As": [[11.811, 7.932, 6.965], [6.29, 11.416, 12.822], [4.906, 0.974, 10.889], [3.687, 5.659, 8.851], [0.952, 10.588, 4.662], [6.226, 8.099, 4.071], [1.482, 4.501, 8.475], [0.109, 10.193, 11.343], [9.449, 0.918, 2.615], [10.601, 0.403, 4.81], [6.195, 1.595, 3.998], [4.548, 2.052, 7.39], [10.811, 12.667, 11.877], [2.555, 1.971, 10.801], [1.88, 10.412, 1.02], [0.402, 12.499, 6.246], [10.952, 4.075, 2.756], [6.589, 9.339, 6.247], [1.564, 6.598, 11.931], [10.995, 2.213, 1.051], [2.563, 7.803, 8.116], [9.576, 2.466, 5.823], [9.579, 3.121, 9.898], [11.877, 10.587, 4.24], [10.722, 1.853, 7.979], [1.367, 4.764, 6.054], [4.481, 9.878, 3.585], [11.252, 10.674, 10.375], [3.559, 5.304, 3.122], [1.069, 8.18, 1.958], [5.859, 5.17, 2.169], [1.064, 0.117, 11.7], [8.748, 0.125, 10.66], [5.212, 3.317, 0.595]], "Ga": [[0.742, 3.515, 0.99], [6.73, 5.8, 11.87], [10.941, 5.632, 7.223], [7.166, 5.266, 7.958], [7.91, 11.064, 3.312], [9.508, 7.528, 9.827]], "Se": [[13.163, 1.336, 1.374], [9.567, 12.08, 1.829], [7.318, 3.197, 9.197], [4.455, 10.474, 5.931], [13.262, 7.549, 13.341], [13.119, 5.013, 2.568], [11.731, 11.328, 6.575], [9.756, 8.82, 7.819], [8.127, 8.721, 2.832], [1.703, 11.966, 2.869], [1.551, 7.188, 5.983], [7.519, 1.222, 5.992], [6.839, 3.935, 3.978], [12.963, 0.837, 4.759], [1.339, 11.811, 10.023], [3.132, 7.015, 1.47], [12.421, 4.072, 6.17], [10.295, 8.903, 11.651], [12.28, 0.913, 10.884], [4.607, 4.706, 12.142], [3.06, 3.189, 1.915], [4.249, 12.698, 12.474], [4.019, 1.435, 5.142], [8.129, 11.092, 5.711], [10.782, 5.391, 9.658], [7.091, 7.006, 9.719], [4.959, 5.351, 6.868], [8.783, 5.474, 6.212], [6.94, 7.719, 13.333], [13.142, 11.174, 0.16], [9.484, 13.226, 8.402], [5.676, 11.746, 2.671]], "Te": [[0.431, 7.393, 9.616], [1.947, 1.845, 8.219], [9.621, 5.815, 1.265], [0.45, 4.188, 11.878], [4.992, 13.109, 8.591], [7.425, 11.254, 10.449], [11.37, 8.036, 4.382], [5.017, 9.118, 12.545], [8.536, 4.111, 12.814]]}}, "structure_relaxed_by_dft": {"cubic_cell_side_angstrom": 13.394, "positions_angstrom": {"As": [[11.849, 8.187, 7.265], [6.329, 11.179, 12.813], [5.039, 0.666, 10.517], [3.505, 5.526, 8.872], [0.854, 10.77, 4.859], [6.429, 8.169, 3.99], [1.363, 4.356, 8.494], [0.174, 9.881, 11.758], [9.479, 1.069, 2.613], [10.632, 0.595, 4.781], [6.233, 1.68, 3.914], [4.876, 1.652, 7.294], [11.094, 12.358, 11.705], [2.777, 1.695, 10.791], [2.02, 10.433, 1.24], [0.475, 12.748, 6.296], [10.902, 4.188, 2.535], [6.744, 9.485, 6.12], [1.56, 6.42, 12.094], [10.927, 2.213, 0.943], [2.485, 7.668, 8.174], [9.489, 2.584, 5.842], [9.565, 3.231, 9.816], [11.754, 10.872, 4.55], [10.671, 1.961, 7.952], [1.023, 4.698, 6.042], [4.583, 9.779, 3.329], [11.416, 10.265, 10.418], [3.45, 5.132, 2.996], [1.213, 8.173, 2.116], [5.845, 5.261, 2.259], [1.277, 13.192, 11.657], [8.894, 13.342, 10.786], [5.637, 3.462, 0.513]], "Ga": [[0.748, 3.399, 1.035], [6.48, 6.007, 11.818], [10.779, 5.998, 7.312], [7.033, 5.337, 7.939], [7.948, 11.119, 3.073], [9.265, 7.61, 9.923]], "Se": [[13.077, 1.266, 1.189], [9.466, 12.309, 1.604], [7.289, 3.317, 9.198], [4.437, 10.269, 5.688], [13.318, 7.667, 0.102], [13.161, 4.883, 2.661], [11.903, 11.54, 6.88], [9.731, 9.12, 8.105], [8.245, 8.786, 2.664], [1.883, 11.969, 3.068], [1.366, 7.107, 6.121], [7.457, 1.148, 5.935], [6.85, 4.02, 4.026], [12.992, 1.096, 4.8], [1.838, 11.204, 10.453], [3.209, 6.999, 1.459], [12.02, 4.351, 6.102], [10.105, 8.842, 11.846], [12.621, 0.359, 10.443], [4.573, 4.579, 12.077], [3.05, 3.073, 1.776], [4.75, 13.015, 12.661], [4.06, 1.391, 5.068], [8.183, 11.246, 5.47], [10.625, 5.481, 9.723], [6.896, 7.107, 9.689], [4.823, 5.167, 6.908], [8.593, 6.027, 6.312], [6.488, 7.817, 13.357], [13.195, 11.096, 0.456], [9.255, 0.019, 8.432], [5.679, 11.717, 2.451]], "Te": [[0.424, 7.41, 9.844], [2.227, 1.876, 8.22], [9.946, 5.849, 0.656], [0.318, 4.162, 11.981], [4.703, 12.577, 8.317], [7.475, 11.204, 10.386], [11.257, 8.316, 4.749], [4.707, 9.213, 12.17], [8.167, 4.159, 12.806]]}}, "run_times": ["a learned potential's quench at 0.5 K/ps in LAMMPS, 4 melts to a run, 4 runs (400 atoms): 4,724 to 5,536 s each on 4 vCPUs (AMD EPYC, Intel Xeon).", "a learned potential's quench of 6 small cells in LAMMPS (81 atoms): 201 s on 4 vCPUs (Intel Xeon).", "r²SCAN-D3 relaxation, 6 runs (79 to 81 atoms): 133 to 401 s each on 16 vCPUs (AMD EPYC, Intel Xeon).", "r²SCAN-D3 single point, 6 runs (79 to 81 atoms): 10 to 28 s each on 16 vCPUs (AMD EPYC, Intel Xeon).", "HSE06 single point, 6 runs (79 to 81 atoms): 30 to 56 s each on 16 vCPUs (AMD EPYC, Intel Xeon)."]}